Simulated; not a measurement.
{"series": "Ordered monolayers: R–OH → RO* + ½ H₂; bare Ru(0001); 3.17 molecules per nm²", "what_changes": "the tail", "about": "These values are gathered from the members' own records, and the series may have further members that aren't given here. A pair of members is compared in the methods that have both. The methods disagree on it if two put it in opposite orders, each by more than any stated margin, and it's otherwise too close to tell if one is within that margin. Signs are counted likewise. A percentage is null where the mean size is within the margin. Agreement between methods doesn't show that they're right.", "quantities": [{"quantity": "the energy of the equation, per molecule, in eV", "methods_and_checks": ["Plane-wave PAW DFT in VASP 6.6.1, at 0 K with no vibrations. rev-vdW-DF2 relaxed the structures, and r²SCAN+rVV10, optB88-vdW and BEEF-vdW are single points on those. These calculations missed our marks against measured monolayers, as their changes of work function are off by 69 to 87%, mostly too negative, and their energies are unchecked. A second, harder search of 55 random layers found a packing over 0.1 eV lower for 3 of them, by up to 0.3 eV (16%). It moved their changes of work function, which depend strongly on the packing, by about 0.14 eV (12%) on average, and by up to 1.6 eV."], "members": [{"member": "R = phenyl", "note": "A ring has leant over, and binds the metal through its own carbons, so its values are unlike an upright layer's, which in BEEF-vdW is often the lower.", "rev-vdW-DF2": -1.9, "r²SCAN+rVV10": -2.12, "optB88-vdW": -1.88, "BEEF-vdW": -1.19}, {"member": "R = 1H,1H,2H,2H-perfluorodecyl", "rev-vdW-DF2": -1.41, "r²SCAN+rVV10": -1.68, "optB88-vdW": -1.88, "BEEF-vdW": -1.25}], "agreement": {"margin": 0.1, "all methods": {"on_each_member's_sign": {"agree": 2, "disagree": 0}, "on_each_pair's_order": {"agree": 0, "disagree": 0, "too_close_to_tell": 1}}, "r²SCAN+rVV10 against rev-vdW-DF2": {"on_each_member's_sign": {"agree": 2, "disagree": 0}, "on_each_pair's_order": {"agree": 1, "disagree": 0}, "mean_difference": -0.245, "mean_absolute_difference_as_percent_of_the_mean_size": 14.8, "mean_absolute_difference_in_changes_between_members_as_percent_of_their_mean_size": 10.2}, "optB88-vdW against rev-vdW-DF2": {"on_each_member's_sign": {"agree": 2, "disagree": 0}, "on_each_pair's_order": {"agree": 0, "disagree": 0, "too_close_to_tell": 1}, "mean_difference": -0.225, "mean_absolute_difference_as_percent_of_the_mean_size": 14.8, "mean_absolute_difference_in_changes_between_members_as_percent_of_their_mean_size": 100.0}, "BEEF-vdW against rev-vdW-DF2": {"on_each_member's_sign": {"agree": 2, "disagree": 0}, "on_each_pair's_order": {"agree": 0, "disagree": 0, "too_close_to_tell": 1}, "mean_difference": 0.435, "mean_absolute_difference_as_percent_of_the_mean_size": 26.3, "mean_absolute_difference_in_changes_between_members_as_percent_of_their_mean_size": 112.2}}}, {"quantity": "the change of work function, in eV", "methods_and_checks": ["Plane-wave PAW DFT in VASP 6.6.1, at 0 K with no vibrations. rev-vdW-DF2 relaxed the structures, and r²SCAN+rVV10, optB88-vdW and BEEF-vdW are single points on those. These calculations missed our marks against measured monolayers, as their changes of work function are off by 69 to 87%, mostly too negative, and their energies are unchecked. A second, harder search of 55 random layers found a packing over 0.1 eV lower for 3 of them, by up to 0.3 eV (16%). It moved their changes of work function, which depend strongly on the packing, by about 0.14 eV (12%) on average, and by up to 1.6 eV."], "members": [{"member": "R = phenyl", "note": "A ring has leant over, and binds the metal through its own carbons, so its values are unlike an upright layer's, which in BEEF-vdW is often the lower.", "rev-vdW-DF2": -1.37, "r²SCAN+rVV10": -1.34, "optB88-vdW": -1.31, "BEEF-vdW": -1.17}, {"member": "R = 1H,1H,2H,2H-perfluorodecyl", "rev-vdW-DF2": 0.02, "r²SCAN+rVV10": 0.05, "optB88-vdW": 0.07, "BEEF-vdW": 0.19}], "agreement": {"margin": 0.3, "all methods": {"on_each_member's_sign": {"agree": 1, "disagree": 0, "too_close_to_tell": 1}, "on_each_pair's_order": {"agree": 1, "disagree": 0}}, "r²SCAN+rVV10 against rev-vdW-DF2": {"on_each_member's_sign": {"agree": 1, "disagree": 0, "too_close_to_tell": 1}, "on_each_pair's_order": {"agree": 1, "disagree": 0}, "mean_difference": 0.03, "mean_absolute_difference_as_percent_of_the_mean_size": 4.3, "mean_absolute_difference_in_changes_between_members_as_percent_of_their_mean_size": 0.0}, "optB88-vdW against rev-vdW-DF2": {"on_each_member's_sign": {"agree": 1, "disagree": 0, "too_close_to_tell": 1}, "on_each_pair's_order": {"agree": 1, "disagree": 0}, "mean_difference": 0.055, "mean_absolute_difference_as_percent_of_the_mean_size": 7.9, "mean_absolute_difference_in_changes_between_members_as_percent_of_their_mean_size": 0.7}, "BEEF-vdW against rev-vdW-DF2": {"on_each_member's_sign": {"agree": 1, "disagree": 0, "too_close_to_tell": 1}, "on_each_pair's_order": {"agree": 1, "disagree": 0}, "mean_difference": 0.185, "mean_absolute_difference_as_percent_of_the_mean_size": 26.6, "mean_absolute_difference_in_changes_between_members_as_percent_of_their_mean_size": 2.2}}}]}